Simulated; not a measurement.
{"material": "P4mm PbTiO₃(100) on P-4m2 InGaSb₂(001) [zincblende (100)]", "family": "junctions of semiconductors and insulators", "design": {"substrate": "InGaSb2", "film": "PbTiO3", "fit": 1}, "method": "One abrupt interface between two stoichiometric slabs in vacuum, at 0 K, with the film strained to the substrate. Indices are on the axes of each space group's standard setting. Each crystal was relaxed beforehand in r²SCAN+rVV10 in VASP. The learned potential PET-MAD ranked its faces and endings, and with D3 chose the arrangement, and but for magnetic metals and some other magnets set the film's thinning and inner displacements and each slab's far face, which DFT holds as they are. r²SCAN+rVV10 in our DFT code (PAW, 480 eV, dipole correction) relaxed up to 6 Å on each side of the interface, and the same atoms of each slab alone, for up to three pairs of endings. The values are those of the pair with the highest work of separation less the cost of its two cuts, which is the potential's less what the bare slabs gain in DFT. Band edges are those of the unstrained bulk crystals in HSE06, plus any spin–orbit shift from r²SCAN in VASP, lined up by the atoms' potentials in each slab's middle, and followed to the interface along any field there.", "check_against_measurements": {"summary": "The valence offsets were compared with published measurements on 103 pairs, whatever face was measured, and the conduction offsets on 40, many of them derived from measured gaps. They were 0.91 and 0.93 eV off (root mean square). Half of the valence offsets were within 0.38 eV, but 19 missed by over 1 eV, and the worst by 3.9 eV. Sorted afterwards, those with a face that is said to be made neutral by a partly filled plane, or with a warning of a field, did no better than predicting no change, and those with a gap of over 6 eV were about 1.2 eV off. The work and the dipole are unchecked. About a fifth of the library was added after this comparison: most of its magnets, ordered alloys and semimetals, every crystal of over 24 atoms, and those with Pr, Nd or a noble gas.", "properties": {"valence offset": {"bar": "missed, with a mean error in a change of 0.92 eV, against a bar of 0.35 and 1.76 for predicting no change", "least_change_taken_as_resolved": "0.95 eV"}, "conduction offset": {"bar": "missed, with a mean error in a change of 0.70 eV, against a bar of 0.35 and 1.42 for predicting no change", "least_change_taken_as_resolved": "0.95 eV"}}}, "warnings": ["Under this face, InGaSb₂'s ordered cell has planes with unlike shares of In and Ga, where a random alloy's are alike. So its bare levels and the values belong to this ordering and ending, and needn't be the alloy's.", "InGaSb₂ is a small ordered cell, which stands for a crystal whose mixed atoms are usually disordered. Its gap and band edges may differ from a random one's by a few tenths of an eV.", "Nothing tests how far the two crystals would react in time, or whether this interface could be grown. Other faces, endings or oxygen contents can give very different values."], "caution": "Some of these results are doubtful; see the notes after them.", "substrate": {"formula": "InGaSb2", "space_group": "P-4m2", "lattice_lengths_A": [4.445, 4.445, 6.388], "face": "(001)", "cells_in_the_ending": 2, "outer_planes_before_relaxing": "Ga, Sb₂ at 1.5 Å", "on_the_relaxed_bare_face": "each element's outermost atom lies at a depth of 0.0 Å for Sb, 0.0 Å for Ga and 1.8 Å for In", "hse06_gap_eV": 0.11, "r2scan_rvv10_gap_without_spin_orbit_coupling_eV": 0.06, "spin_orbit_coupling_included": true, "bare_ionisation_energy_eV": 4.36, "bare_electron_affinity_eV": 4.25}, "film": {"formula": "PbTiO3", "space_group": "P4mm", "lattice_lengths_A": [3.895, 3.895, 4.133], "face": "(100)", "cells_in_the_ending": 1, "outer_planes_before_relaxing": "TiO₂, PbO at 1.9 Å", "on_the_relaxed_bare_face": "each element's outermost atom lies at a depth of 0.0 Å for O, 0.2 Å for Ti and 1.7 Å for Pb", "note": "The lattice lengths are the unstrained crystal's, and the bare levels the strained film's.", "hse06_gap_eV": 2.86, "r2scan_rvv10_gap_without_spin_orbit_coupling_eV": 2.0, "spin_orbit_coupling_included": true, "bare_ionisation_energy_eV": 6.23, "bare_electron_affinity_eV": 3.37}, "fit": "5 cells of PbTiO₃(100) on 4 of InGaSb₂(001), with [012] along [010], in 79.0 Å² and 189 atoms; the film is strained by +2.1% and −3.8% in the plane and +0.8% along its normal", "values": {"valence_offset_eV": -2.81, "conduction_offset_eV": -0.06, "work_of_separation_J_per_m2": 0.72, "shortest_distance_across_A": 1.99, "interface_dipole_eV": -0.94, "alignment": "between types I and II, as the two conduction edges are nearly level"}, "standard_errors": {"valence_offset_eV": 0.2, "conduction_offset_eV": 0.2, "interface_dipole_eV": 0.2}, "definitions": {"valence_offset_eV": "The film's valence edge less the substrate's.", "conduction_offset_eV": "The film's conduction edge less the substrate's.", "work_of_separation_J_per_m2": "The energy to part the interface into two relaxed slabs, with the film still strained.", "shortest_distance_across_A": "The shortest distance between an atom of the substrate and one of the film.", "interface_dipole_eV": "How far joining raises the film's levels against the substrate's, from where a common vacuum level puts them.", "standard_errors": "Rough allowances for tied endings, a field in a slab, charge in r²SCAN's bands or a semimetal's gap on the k-mesh. They aren't statistical, and leave out the method's own error."}, "search": ["the learned potential PET-MAD, with D3's dispersion, relaxed 64 placings of 4 pairs of endings, and has a work of separation of 0.70 J/m² for this one", "InGaSb₂(001) is made neutral by a partly filled outer plane, and ends, before relaxing and in 2 cells of its face, in Ga, Sb₂ at 1.5 Å", "PbTiO₃ ends, before relaxing and in one cell of its face, in TiO₂, PbO at 1.9 Å", "InGaSb₂'s indices are on its ordered cell's axes, and its (001) is the (100) face of its parent zincblende"], "other_endings": ["in the same DFT with InGaSb₂ ending in In, Sb₂ at 1.7 Å, which ranks 0.13 J/m² behind: valence offset −2.80 eV, conduction offset −0.06 eV, dipole −0.75 eV and work of separation 0.63 J/m², with a bare ionisation energy of 4.17 eV for InGaSb₂ and O–In nearest across (its joined cell's furthest atom, of In, moved 1.34 Å; less sure, for charge in r²SCAN's own bands, a rearranged joined cell and a rearranged bare slab)", "in the same DFT with PbTiO₃ ending in PbO, TiO₂ at 1.9 Å, which ranks 0.21 J/m² behind: valence offset −2.48 eV, conduction offset +0.27 eV, dipole −1.63 eV and work of separation 0.52 J/m², with a bare ionisation energy of 5.21 eV for PbTiO₃ and O–Ga nearest across (its joined cell's furthest atom, of Ga, moved 0.93 Å; less sure, for a field in a slab and a rearranged bare slab)"], "bonding": "shortest distance across 1.99 Å (O–Ga, the film's atom first); contacts within 1.17 times their covalent radii and 0.7 Å of both atoms' shortest: O–Ga 5.1 per nm² at 1.99–2.07 Å, Ti–Sb 5.1 per nm² at 2.84–3.29 Å", "structure": {"cell_A": [[0.0, 8.889, 0.0], [-8.889, 0.0, 0.0], [0.0, 0.0, 57.6]], "symbols": "Ga Sb Sb In In Sb Sb Ga Ga Sb Sb In In Sb Sb Ga Ga Sb Sb In In Sb Sb Ga Ga Sb Sb In In Sb Sb Ga Ga Sb Sb In In Sb Sb Ga Ga Sb Sb In In Sb Sb Ga Ga Sb Sb In In Sb Sb Ga Ga Sb Sb In In Sb Sb Ga Pb O Ti O O Pb O Ti O O Pb O Ti O O Pb O Ti O O Pb O Ti O O Pb O Ti O O Pb O Ti O O Pb O Ti O O Pb O Ti O O Pb O Ti O O Pb O Ti O O Pb O Ti O O Pb O Ti O O Pb O Ti O O Pb O Ti O O Pb O Ti O O Pb O Ti O O Pb O Ti O O Pb O Ti O O Pb O Ti O O Pb O Ti O O Pb O Ti O O Pb O Ti O O Pb O Ti O O Pb O Ti O O", "substrate_atoms": 64, "positions_from_the_learned_potential_A": [[-2.22, 6.67, 7.29], [-6.67, 4.73, 7.3], [-2.22, 4.17, 7.3], [-8.89, 0.0, 9.09], [-0.0, 4.45, 9.09], [-0.0, 6.67, 10.82], [-8.88, 2.23, 10.82], [-2.22, 6.67, 12.29], [-2.22, 2.22, 12.29], [-6.67, 4.44, 13.77], [-2.22, 4.44, 13.77], [0.0, 0.0, 15.48], [0.0, 4.44, 15.48], [0.0, 6.67, 17.19], [0.0, 2.22, 17.19], [-2.22, 6.67, 18.68], [-2.22, 2.22, 18.68], [-6.67, 4.44, 20.16], [-2.22, 4.44, 20.16], [0.0, 0.0, 21.87], [0.0, 4.44, 21.87], [0.0, 6.67, 23.58], [0.0, 2.22, 23.58], [-2.22, 6.67, 25.06], [-2.22, 2.22, 25.06], [-6.67, 4.45, 26.53], [-2.15, 4.44, 26.52], [-0.01, 8.85, 28.15], [-8.86, 4.37, 28.34], [-0.78, 6.71, 29.81], [-8.24, 2.05, 29.92], [-1.72, 2.17, 31.02], [-6.67, 2.22, 7.29], [-2.22, 0.28, 7.3], [-6.66, 8.61, 7.3], [-4.44, 4.45, 9.09], [-4.44, 0.0, 9.09], [-4.45, 2.23, 10.82], [-4.44, 6.67, 10.82], [-6.67, 2.22, 12.29], [-6.67, 6.67, 12.29], [-2.22, 0.0, 13.77], [-6.67, 0.0, 13.77], [-4.44, 4.44, 15.48], [-4.44, 0.0, 15.48], [-4.44, 2.22, 17.19], [-4.44, 6.67, 17.19], [-6.67, 2.22, 18.68], [-6.67, 6.67, 18.68], [-2.22, 0.0, 20.16], [-6.67, 0.0, 20.16], [-4.44, 4.44, 21.87], [-4.44, 0.0, 21.87], [-4.44, 2.22, 23.58], [-4.44, 6.67, 23.58], [-6.67, 2.22, 25.06], [-6.67, 6.67, 25.06], [-2.3, 0.0, 26.54], [-6.62, 8.89, 26.53], [-4.41, 4.43, 28.17], [-4.47, 0.03, 28.39], [-4.19, 2.34, 29.96], [-4.72, 6.58, 29.94], [-7.26, 6.38, 30.7], [-0.79, 2.39, 50.26], [-1.79, 8.07, 50.31], [-1.75, 8.34, 48.46], [-2.73, 1.0, 48.44], [-8.86, 0.07, 48.43], [-0.87, 2.28, 46.41], [-1.78, 8.07, 46.44], [-1.78, 8.36, 44.49], [-2.68, 1.0, 44.5], [-8.86, 0.08, 44.5], [-0.94, 2.28, 42.53], [-1.75, 8.07, 42.54], [-1.78, 8.36, 40.57], [-2.68, 1.0, 40.57], [-8.86, 0.08, 40.57], [-0.94, 2.28, 38.61], [-1.75, 8.07, 38.61], [-1.74, 8.37, 36.69], [-2.66, 1.04, 36.68], [-8.87, 0.14, 36.72], [-0.99, 2.14, 34.69], [-1.7, 8.27, 34.72], [-1.6, 8.24, 32.89], [-2.36, 0.97, 32.42], [-8.75, 0.03, 32.77], [-7.9, 7.73, 50.26], [-0.02, 4.52, 50.31], [-8.86, 4.79, 48.46], [-0.96, 6.33, 48.44], [-7.08, 5.4, 48.43], [-7.98, 7.61, 46.41], [-0.0, 4.51, 46.44], [-8.89, 4.8, 44.49], [-0.9, 6.33, 44.5], [-7.08, 5.42, 44.5], [-8.05, 7.61, 42.53], [-8.86, 4.51, 42.54], [-8.89, 4.8, 40.57], [-0.9, 6.33, 40.57], [-7.08, 5.42, 40.57], [-8.05, 7.61, 38.61], [-8.86, 4.51, 38.61], [-0.02, 4.78, 36.7], [-0.91, 6.35, 36.64], [-7.11, 5.42, 36.67], [-7.82, 7.46, 34.53], [-0.05, 4.55, 34.69], [-0.17, 4.71, 32.85], [-1.01, 6.32, 32.93], [-7.37, 5.43, 32.35], [-6.12, 4.17, 50.26], [-7.13, 0.96, 50.31], [-7.08, 1.23, 48.46], [-8.07, 2.77, 48.44], [-5.3, 1.84, 48.43], [-6.2, 4.06, 46.41], [-7.11, 0.96, 46.44], [-7.11, 1.24, 44.49], [-8.01, 2.77, 44.5], [-5.3, 1.86, 44.5], [-6.27, 4.06, 42.53], [-7.08, 0.96, 42.54], [-7.11, 1.24, 40.57], [-8.01, 2.77, 40.57], [-5.3, 1.86, 40.57], [-6.27, 4.06, 38.61], [-7.08, 0.96, 38.61], [-7.14, 1.22, 36.68], [-7.99, 2.8, 36.61], [-5.3, 1.89, 36.61], [-6.29, 4.0, 34.7], [-7.09, 0.88, 34.73], [-7.17, 1.24, 32.86], [-8.02, 2.77, 32.96], [-5.36, 1.93, 32.93], [-4.35, 0.61, 50.26], [-5.35, 6.29, 50.31], [-5.3, 6.57, 48.46], [-6.29, 8.11, 48.44], [-3.52, 7.18, 48.43], [-4.43, 0.5, 46.41], [-5.33, 6.29, 46.44], [-5.33, 6.58, 44.49], [-6.23, 8.11, 44.5], [-3.53, 7.2, 44.5], [-4.49, 0.5, 42.53], [-5.31, 6.29, 42.54], [-5.33, 6.58, 40.57], [-6.23, 8.11, 40.57], [-3.53, 7.2, 40.57], [-4.49, 0.5, 38.61], [-5.31, 6.29, 38.61], [-5.34, 6.56, 36.67], [-6.21, 8.13, 36.67], [-3.54, 7.21, 36.62], [-4.5, 0.45, 34.69], [-5.43, 6.31, 34.69], [-5.06, 6.65, 32.79], [-6.19, 8.08, 32.72], [-3.46, 7.36, 32.97], [-2.57, 5.95, 50.26], [-3.57, 2.74, 50.31], [-3.52, 3.01, 48.46], [-4.51, 4.55, 48.44], [-1.75, 3.62, 48.43], [-2.65, 5.83, 46.41], [-3.56, 2.74, 46.44], [-3.55, 3.02, 44.49], [-4.46, 4.55, 44.5], [-1.75, 3.64, 44.5], [-2.72, 5.84, 42.53], [-3.53, 2.74, 42.54], [-3.55, 3.02, 40.57], [-4.46, 4.55, 40.57], [-1.75, 3.64, 40.57], [-2.72, 5.84, 38.61], [-3.53, 2.74, 38.61], [-3.56, 2.99, 36.68], [-4.46, 4.55, 36.61], [-1.76, 3.66, 36.67], [-2.66, 5.76, 34.81], [-3.42, 2.74, 34.64], [-3.8, 3.04, 32.77], [-4.5, 4.65, 32.8], [-1.77, 3.58, 32.43]], "relaxed_positions_A": [[-2.22, 6.67, 7.29], [-6.67, 4.73, 7.3], [-2.22, 4.17, 7.3], [-8.89, 0.0, 9.09], [0.0, 4.45, 9.09], [-0.0, 6.67, 10.82], [-8.88, 2.23, 10.82], [-2.22, 6.67, 12.29], [-2.22, 2.22, 12.29], [-6.67, 4.44, 13.77], [-2.22, 4.44, 13.77], [0.0, 0.0, 15.48], [0.0, 4.44, 15.48], [0.0, 6.67, 17.19], [0.0, 2.22, 17.19], [-2.22, 6.67, 18.68], [-2.22, 2.22, 18.68], [-6.67, 4.44, 20.16], [-2.22, 4.44, 20.16], [0.0, 0.0, 21.87], [0.0, 4.44, 21.87], [0.0, 6.67, 23.58], [0.0, 2.22, 23.58], [-2.22, 6.67, 25.06], [-2.22, 2.22, 25.06], [-6.73, 4.45, 26.57], [-2.14, 4.44, 26.56], [0.02, 8.94, 28.1], [-8.89, 4.5, 28.44], [-0.68, 6.92, 29.94], [-8.23, 2.1, 29.95], [-1.72, 2.15, 30.96], [-6.67, 2.22, 7.29], [-2.22, 0.28, 7.3], [-6.66, 8.61, 7.3], [-4.44, 4.45, 9.09], [-4.44, 0.0, 9.09], [-4.45, 2.23, 10.82], [-4.44, 6.67, 10.82], [-6.67, 2.22, 12.29], [-6.67, 6.67, 12.29], [-2.22, 0.0, 13.77], [-6.67, 0.0, 13.77], [-4.44, 4.44, 15.48], [-4.44, 0.0, 15.48], [-4.44, 2.22, 17.19], [-4.44, 6.67, 17.19], [-6.67, 2.22, 18.68], [-6.67, 6.67, 18.68], [-2.22, 0.0, 20.16], [-6.67, 0.0, 20.16], [-4.44, 4.44, 21.87], [-4.44, 0.0, 21.87], [-4.44, 2.22, 23.58], [-4.44, 6.67, 23.58], [-6.67, 2.22, 25.06], [-6.67, 6.67, 25.06], [-2.3, 0.02, 26.55], [-6.58, 8.89, 26.54], [-4.44, 4.43, 28.14], [-4.45, -0.01, 28.42], [-4.2, 2.33, 29.97], [-4.71, 6.53, 29.94], [-7.19, 6.76, 30.98], [-0.8, 2.34, 50.24], [-1.8, 8.02, 50.29], [-1.75, 8.3, 48.45], [-2.74, 0.95, 48.42], [-8.86, 0.02, 48.42], [-0.88, 2.23, 46.39], [-1.78, 8.02, 46.42], [-1.78, 8.31, 44.48], [-2.68, 0.95, 44.49], [-8.87, 0.04, 44.48], [-0.94, 2.23, 42.52], [-1.76, 8.02, 42.52], [-1.78, 8.31, 40.55], [-2.68, 0.95, 40.56], [-8.87, 0.04, 40.56], [-0.94, 2.23, 38.6], [-1.76, 8.02, 38.6], [-1.74, 8.33, 36.65], [-2.68, 0.99, 36.66], [-8.88, 0.09, 36.7], [-0.96, 2.08, 34.66], [-1.74, 8.19, 34.7], [-1.6, 8.24, 32.81], [-2.4, 0.96, 32.4], [-8.79, 0.04, 32.81], [-7.91, 7.68, 50.24], [-0.02, 4.47, 50.29], [-8.86, 4.74, 48.45], [-0.96, 6.28, 48.42], [-7.09, 5.35, 48.42], [-7.99, 7.56, 46.39], [-0.01, 4.46, 46.42], [-8.89, 4.75, 44.48], [-0.91, 6.28, 44.49], [-7.09, 5.37, 44.48], [-8.05, 7.57, 42.52], [-8.87, 4.47, 42.52], [-8.89, 4.75, 40.55], [-0.91, 6.28, 40.56], [-7.09, 5.37, 40.56], [-8.05, 7.57, 38.6], [-8.87, 4.47, 38.6], [0.01, 4.74, 36.67], [-0.92, 6.31, 36.62], [-7.13, 5.39, 36.66], [-7.86, 7.41, 34.54], [-0.08, 4.49, 34.69], [-0.15, 4.68, 32.84], [-1.01, 6.27, 32.96], [-7.38, 5.38, 32.42], [-6.13, 4.12, 50.24], [-7.13, 0.91, 50.29], [-7.08, 1.18, 48.45], [-8.07, 2.72, 48.42], [-5.31, 1.8, 48.42], [-6.21, 4.01, 46.39], [-7.12, 0.91, 46.42], [-7.12, 1.2, 44.48], [-8.02, 2.72, 44.49], [-5.31, 1.81, 44.48], [-6.28, 4.01, 42.52], [-7.09, 0.91, 42.52], [-7.12, 1.2, 40.55], [-8.02, 2.72, 40.56], [-5.31, 1.81, 40.56], [-6.28, 4.01, 38.6], [-7.09, 0.91, 38.6], [-7.11, 1.17, 36.64], [-8.0, 2.74, 36.58], [-5.32, 1.84, 36.61], [-6.28, 3.95, 34.61], [-7.06, 0.79, 34.71], [-7.14, 1.22, 32.83], [-8.02, 2.74, 33.02], [-5.37, 1.87, 32.92], [-4.35, 0.57, 50.24], [-5.36, 6.25, 50.29], [-5.31, 6.52, 48.45], [-6.3, 8.06, 48.42], [-3.53, 7.13, 48.42], [-4.43, 0.45, 46.39], [-5.34, 6.24, 46.42], [-5.34, 6.53, 44.48], [-6.24, 8.06, 44.49], [-3.53, 7.15, 44.48], [-4.5, 0.45, 42.52], [-5.31, 6.24, 42.52], [-5.34, 6.53, 40.55], [-6.24, 8.06, 40.56], [-3.53, 7.15, 40.56], [-4.5, 0.45, 38.6], [-5.31, 6.24, 38.6], [-5.33, 6.53, 36.64], [-6.23, 8.08, 36.69], [-3.55, 7.18, 36.62], [-4.45, 0.43, 34.69], [-5.46, 6.31, 34.66], [-5.03, 6.57, 32.76], [-6.34, 7.91, 32.48], [-3.5, 7.38, 32.96], [-2.57, 5.9, 50.24], [-3.58, 2.69, 50.29], [-3.53, 2.96, 48.45], [-4.52, 4.5, 48.42], [-1.75, 3.57, 48.42], [-2.65, 5.79, 46.39], [-3.56, 2.69, 46.42], [-3.56, 2.97, 44.48], [-4.46, 4.5, 44.49], [-1.75, 3.59, 44.48], [-2.72, 5.79, 42.52], [-3.53, 2.69, 42.52], [-3.56, 2.97, 40.55], [-4.46, 4.5, 40.56], [-1.75, 3.59, 40.56], [-2.72, 5.79, 38.6], [-3.53, 2.69, 38.6], [-3.55, 2.97, 36.64], [-4.47, 4.52, 36.6], [-1.78, 3.62, 36.67], [-2.61, 5.73, 34.78], [-3.47, 2.69, 34.63], [-3.74, 3.01, 32.72], [-4.49, 4.62, 32.78], [-1.79, 3.54, 32.44]], "largest_force_eV_per_A": 0.023}, "notes_on_the_results": {"warnings": ["InGaSb₂'s bare levels, and so the dipole, are those of its partly filled plane, and may be far from a real surface's. So may the line-up, where the crystals hardly bond.", "r²SCAN inverts InGaSb₂'s bands, at least with spin–orbit coupling, so its shifts are those of its p and s levels at Γ, which were told apart once beforehand. Its edges are less sure for that.", "In r²SCAN's narrower gaps the two crystals' bands overlap, so charge that passes between them may make the offsets too small.", "The crystals have begun to react or mix, and the values include that. These atoms have lost at least half of their shortest bonds to their own crystal, and are bonded to the other: 1 O of PbTiO₃ (from Ti to Ga).", "Alone, the slab of InGaSb₂ has rearranged, moving an atom of Ga by 1.4 Å. Its bare levels are that slab's, and the work is measured against it."]}, "run_times": ["structure search with the learned potential PET-MAD and D3 (189 atoms): 662 s on 16 vCPUs (AMD EPYC).", "r²SCAN+rVV10 potentials and edges of a bulk crystal in our DFT code, 2 runs (4 to 5 atoms): 4 s each on 16 vCPUs (AMD EPYC).", "HSE06 band edges of a bulk crystal in our DFT code, 2 runs (4 to 5 atoms): 6 to 10 s each on 16 vCPUs (AMD EPYC).", "r²SCAN+rVV10 relaxation of a slab in our DFT code, 7 runs (64 to 189 atoms): 58 to 1,132 s each on 16 vCPUs (Intel Xeon).", "r²SCAN+rVV10 single point of a slab in our DFT code, 3 runs (189 atoms): 274 to 465 s each on 60 vCPUs (Intel Xeon).", "r²SCAN+rVV10 single point of a slab in our DFT code, 4 runs (64 to 125 atoms): 110 to 191 s each on 16 vCPUs (Intel Xeon)."]}